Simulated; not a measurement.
{"series": "Defects on a site of N in zinc-blende BN, at the charge +1", "what_changes": "the guest", "about": "These values are gathered from the members' own records, and the series may have further members that aren't given here. A pair of members is compared in the methods that have both. The methods disagree on it if two put it in opposite orders, each by more than any stated margin, and it's otherwise too close to tell if one is within that margin. Signs are counted likewise. A percentage is null where the mean size is within the margin. Agreement between methods doesn't show that they're right.", "quantities": [{"quantity": "the relaxation volume with the Fermi level tied to the conduction band's edge, in Å³", "methods_and_checks": ["Plane-wave PAW DFT, from supercells' stresses, with each method on its own lattice. Against measurements, and as a share of their mean size, HSE06 missed the volumes of 12 dopants in Si, Ge, GaAs and diamond by 20% on average, the pressure shifts of 16 levels in Si, Ge, GaAs and InP by 19%, and the traceless dipoles of 6 defects in Si and diamond by 26%, with every clear sign right. Most of those levels' shifts are largely the band's own. No other host was checked, and so no oxide or nitride."], "members": [{"member": "C on a site of N", "note": "This volume depends on the supercell, as a larger one changed it by -0.5 Å³ in r²SCAN, or 8% of the host's volume per atom."}, {"member": "O on a site of N", "HSE06": 1.0, "DD-r²SCAN": 1.0, "r²SCAN": 1.0}, {"member": "S on a site of N", "HSE06": 9.7, "DD-r²SCAN": 9.8, "r²SCAN": 10.0}, {"member": "a vacancy of N", "HSE06": -0.3, "DD-r²SCAN": -0.2, "r²SCAN": -0.2}]}]}